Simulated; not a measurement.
{"material": "Fd-3m SrPd₂(110) on F-43m ZnSe(110)", "family": "metals on semiconductors and insulators", "design": {"substrate": "ZnSe", "film": "SrPd2", "fit": 1}, "method": "One abrupt interface between two stoichiometric slabs in vacuum, at 0 K, with the film strained to the substrate. Indices are on the axes of each space group's standard setting. Each crystal was relaxed beforehand in r²SCAN+rVV10 in VASP. The learned potential PET-MAD ranked its faces and endings, and with D3 chose the arrangement, and but for magnetic metals and some other magnets set the film's thinning and inner displacements and each slab's far face, which DFT holds as they are. r²SCAN+rVV10 in our DFT code (PAW, 480 eV, dipole correction) relaxed up to 6 Å on each side of the interface, and the same atoms of each slab alone, for up to three pairs of endings. The values are those of the pair with the highest work of separation less the cost of its two cuts, which is the potential's less what the bare slabs gain in DFT. Band edges are those of the unstrained bulk crystals in HSE06, plus any spin–orbit shift from r²SCAN in VASP, lined up by the atoms' potentials in each slab's middle, and followed to the interface along any field there.", "check_against_measurements": {"summary": "The barriers were compared with published measurements on 249 pairs, whatever face was measured and with a pair's two barriers related by its measured gap, and were 0.45 eV off for electrons and 0.53 for holes (root mean square), with the largest misses on wide gaps. Their differences between two substrates under one metal beat predicting none, though for electrons only narrowly without the gaps of over 5 eV, but those between two metals on one substrate didn't: they were 0.44 eV off against 0.38, though 70% of those measured at 0.2 eV or more had the right sign. The works were compared with those of 62 pairs, mostly from liquid drops on ceramics or glass and then raised by 28% (the median by which the solid metals' calculated surface energies exceed their liquids' measured surface tensions), and were 0.76 J/m² too high on average, most of all on nitrides, SiC and diamond, and their differences were worse than predicting none (1.04 against 0.54 J/m²). The dipole is unchecked. Where two metals' barriers were calculated to differ by 0.65 eV or more, the measured difference was typically a third of that, so a ranking of metals is the calculation's, and may not hold in real contacts. The 25 electron barriers that were calculated at 0.6 eV or less, with 1.5 eV or more for holes, were 0.5 eV too low on average. About a fifth of the library was added after this comparison: most of its magnets, ordered alloys and semimetals, every crystal of over 24 atoms, and those with Pr, Nd or a noble gas. Eleven electron barriers with those metals, seven of them Cr's, were then 0.77 eV off, or 0.43 without Cr on BN, which was 2.2 eV too low. Three more were stopped unfinished.", "properties": {"electron barrier": {"bar": "missed, with an error in a change of substrate of 0.63 eV, against a bar of 0.40 and 1.31 for predicting no change", "least_change_taken_as_resolved": "0.65 eV"}, "hole barrier": {"bar": "missed, with an error in a change of substrate of 0.80 eV, against a bar of 0.40 and 1.71 for predicting no change", "least_change_taken_as_resolved": "0.8 eV"}}, "failed": {"a barrier's change between two metals on one substrate": "an error of 0.44 eV, against a bar of 0.40 and 0.38 for predicting no change", "work of separation": "an error in a change of 1.04 J/m², against a bar of 0.45 and 0.54 for predicting no change"}}, "known_limit": "Against measurements of liquid metals on crystals with a gap, this method's works of separation did worse than predicting no change. They are those of ideal, clean faces, and can be many times the measured ones, above all on diamond, SiC and nitrides. Our DFT code often warns that a k-mesh, which is shifted off Γ, lacks the crystal's symmetry. For 107 bulk crystals with that warning, the HSE06 gaps were within 0.1 eV of VASP's. Its effect on the slabs is untested.", "warnings": ["Nothing tests how far the two crystals would react in time, or whether this interface could be grown. Other faces, endings or oxygen contents can give very different values."], "caution": "Some of these results are doubtful; see the notes after them.", "substrate": {"formula": "ZnSe", "space_group": "F-43m", "lattice_lengths_A": [5.645, 5.645, 5.645], "face": "(110)", "cells_in_the_ending": 1, "outer_planes_before_relaxing": "ZnSe, ZnSe at 2.0 Å", "on_the_relaxed_bare_face": "each element's outermost atom lies at a depth of 0.0 Å for Se and 0.6 Å for Zn", "hse06_gap_eV": 2.34, "r2scan_rvv10_gap_without_spin_orbit_coupling_eV": 1.87, "spin_orbit_coupling_included": true, "bare_ionisation_energy_eV": 6.18, "bare_electron_affinity_eV": 3.84}, "film": {"formula": "SrPd2", "space_group": "Fd-3m", "lattice_lengths_A": [7.834, 7.834, 7.834], "face": "(110)", "cells_in_the_ending": 1, "outer_planes_before_relaxing": "Sr₂Pd₂, Pd₂ at 1.4 Å, Sr₂Pd₂ at 2.8 Å", "on_the_relaxed_bare_face": "each element's outermost atom lies at a depth of 0.0 Å for Sr and 0.4 Å for Pd", "note": "The lattice lengths are the unstrained crystal's, and the bare levels the strained film's.", "bare_work_function_eV": 2.82}, "fit": "1 cell of SrPd₂(110) on 2 of ZnSe(110), with [1-10] along [001], in 45.1 Å² and 70 atoms; the film is strained by +1.9% and +1.9% in the plane and −1.6% along its normal", "values": {"electron_barrier_eV": 1.28, "hole_barrier_eV": 1.07, "work_of_separation_J_per_m2": 1.45, "shortest_distance_across_A": 2.45, "interface_dipole_eV": -2.29}, "standard_errors": {}, "definitions": {"electron_barrier_eV": "The substrate's conduction edge less the Fermi level.", "hole_barrier_eV": "The Fermi level less the substrate's valence edge.", "work_of_separation_J_per_m2": "The energy to part the interface into two relaxed slabs, with the film still strained.", "shortest_distance_across_A": "The shortest distance between an atom of the substrate and one of the film.", "interface_dipole_eV": "How far joining raises the film's levels against the substrate's, from where a common vacuum level puts them."}, "search": ["the learned potential PET-MAD, with D3's dispersion, relaxed 30 placings of 3 pairs of endings, and has a work of separation of 1.44 J/m² for this one", "ZnSe ends, before relaxing and in one cell of its face, in ZnSe, ZnSe at 2.0 Å", "SrPd₂ ends, before relaxing and in one cell of its face, in Sr₂Pd₂, Pd₂ at 1.4 Å, Sr₂Pd₂ at 2.8 Å"], "other_endings": ["in the same DFT with SrPd₂ ending in Pd, Sr₂Pd₂ at 1.4 Å, Pd₂ at 2.8 Å (the cut goes through a plane of Pd₂, and leaves it partly filled, with Pd), which ranks 0.08 J/m² behind: electron barrier 1.05 eV, hole barrier 1.30 eV, dipole −1.40 eV and work of separation 1.35 J/m², with a bare work function of 3.48 eV for SrPd₂ and Pd–Zn nearest across (its joined cell's furthest atom, of Zn, moved 1.68 Å; less sure, for a rearranged joined cell)", "in the same DFT with SrPd₂ ending in Pd₂, Sr₂Pd₂ at 1.4 Å, Pd₂ at 2.8 Å, which ranks 0.11 J/m² behind: electron barrier 0.90 eV, hole barrier 1.44 eV, dipole −0.92 eV and work of separation 1.34 J/m², with a bare work function of 3.81 eV for SrPd₂ and Pd–Se nearest across (its joined cell's furthest atom, of Sr, moved 1.03 Å)"], "bonding": "shortest distance across 2.45 Å (Pd–Zn, the film's atom first); contacts within 1.17 times their covalent radii and 0.7 Å of both atoms' shortest: Pd–Zn 13.3 per nm² at 2.45–2.68 Å, Sr–Se 11.1 per nm² at 2.93–3.17 Å, Pd–Se 2.2 per nm² at 3.02 Å, Sr–Zn 2.2 per nm² at 3.52 Å", "structure": {"cell_A": [[0.0, 5.645, 0.0], [-7.983, 0.0, 0.0], [0.0, 0.0, 46.08]], "symbols": "Zn Se Zn Se Zn Se Zn Se Zn Se Zn Se Zn Se Zn Se Zn Se Zn Se Zn Se Zn Se Zn Se Zn Se Zn Se Zn Se Zn Se Zn Se Zn Se Zn Se Pd Pd Sr Sr Pd Pd Pd Pd Sr Sr Pd Pd Pd Pd Sr Sr Pd Pd Pd Pd Sr Sr Pd Pd Pd Pd Sr Sr Pd Pd", "substrate_atoms": 40, "positions_from_the_learned_potential_A": [[-2.0, 3.24, 7.59], [-0.0, 4.36, 6.96], [-3.99, 5.63, 9.03], [-2.0, 1.41, 9.13], [-1.99, 2.83, 11.13], [-3.99, 4.25, 11.09], [-3.99, 0.0, 13.1], [-2.0, 1.41, 13.1], [-2.0, 2.82, 15.09], [-3.99, 4.23, 15.09], [-3.99, 0.0, 17.09], [-2.0, 1.41, 17.09], [-2.0, 2.82, 19.09], [-3.99, 4.23, 19.09], [-3.98, 5.62, 21.15], [-1.99, 1.37, 21.02], [-2.01, 2.91, 22.87], [-4.03, 4.28, 23.23], [-2.93, 4.06, 25.75], [-2.36, 1.56, 24.88], [-5.99, 3.24, 7.59], [-3.99, 4.36, 6.96], [-7.98, 5.63, 9.03], [-5.99, 1.41, 9.13], [-5.99, 2.83, 11.13], [-7.98, 4.25, 11.09], [0.0, 0.0, 13.1], [-5.99, 1.41, 13.1], [-5.99, 2.82, 15.09], [0.0, 4.23, 15.09], [0.0, 0.0, 17.09], [-5.99, 1.41, 17.09], [-5.99, 2.82, 19.09], [0.0, 4.23, 19.09], [-7.98, 5.61, 21.13], [-5.98, 1.36, 21.01], [-6.02, 2.89, 22.86], [-0.03, 4.27, 23.17], [-0.19, 1.36, 25.86], [-6.06, 1.41, 24.87], [-7.39, 1.32, 39.12], [-3.26, 4.15, 39.12], [-4.13, 1.32, 38.29], [-6.53, 4.14, 38.29], [-1.33, 5.56, 37.75], [-1.34, 2.73, 37.75], [-3.37, 4.15, 36.52], [-7.28, 1.32, 36.52], [-0.31, 4.15, 35.21], [-2.36, 1.32, 35.21], [-5.33, 2.73, 35.24], [-5.33, 5.56, 35.24], [-7.32, 1.32, 33.86], [-3.33, 4.14, 33.86], [-4.35, 1.32, 32.5], [-6.31, 4.14, 32.5], [-1.34, 5.56, 32.5], [-1.34, 2.73, 32.5], [-3.32, 4.14, 31.09], [-7.31, 1.33, 31.17], [-0.15, 4.15, 29.71], [-2.29, 1.32, 29.92], [-5.35, 2.72, 29.82], [-5.36, 5.57, 29.83], [-7.33, 1.3, 28.41], [-3.66, 4.16, 28.27], [-4.3, 1.33, 27.19], [-6.69, 4.22, 26.02], [-1.46, 5.5, 27.36], [-1.45, 2.78, 27.43]], "relaxed_positions_A": [[-2.0, 3.24, 7.59], [-0.0, 4.36, 6.96], [-3.99, 5.63, 9.03], [-2.0, 1.41, 9.13], [-1.99, 2.83, 11.13], [-3.99, 4.25, 11.09], [-3.99, 0.0, 13.1], [-2.0, 1.41, 13.1], [-2.0, 2.82, 15.09], [-3.99, 4.23, 15.09], [-3.99, 0.0, 17.09], [-2.0, 1.41, 17.09], [-2.0, 2.82, 19.09], [-3.99, 4.23, 19.09], [-3.98, 5.62, 21.15], [-1.99, 1.37, 21.02], [-2.01, 2.9, 22.87], [-4.02, 4.28, 23.24], [-2.92, 4.03, 25.74], [-2.35, 1.53, 24.85], [-5.99, 3.24, 7.59], [-3.99, 4.36, 6.96], [-7.98, 5.63, 9.03], [-5.99, 1.41, 9.13], [-5.99, 2.83, 11.13], [-7.98, 4.25, 11.09], [0.0, 0.0, 13.1], [-5.99, 1.41, 13.1], [-5.99, 2.82, 15.09], [0.0, 4.23, 15.09], [0.0, 0.0, 17.09], [-5.99, 1.41, 17.09], [-5.99, 2.82, 19.09], [0.0, 4.23, 19.09], [-7.97, 5.61, 21.13], [-5.98, 1.37, 21.02], [-6.02, 2.89, 22.86], [-0.03, 4.27, 23.15], [-0.19, 1.37, 25.9], [-6.07, 1.41, 24.86], [-7.4, 1.32, 39.16], [-3.26, 4.14, 39.16], [-4.13, 1.32, 38.33], [-6.53, 4.14, 38.33], [-1.34, 5.55, 37.79], [-1.34, 2.73, 37.79], [-3.38, 4.14, 36.56], [-7.28, 1.32, 36.56], [-0.32, 4.14, 35.25], [-2.37, 1.32, 35.26], [-5.33, 2.73, 35.28], [-5.33, 5.55, 35.28], [-7.33, 1.32, 33.9], [-3.34, 4.14, 33.9], [-4.35, 1.32, 32.54], [-6.31, 4.14, 32.54], [-1.34, 5.55, 32.54], [-1.34, 2.73, 32.54], [-3.31, 4.14, 31.1], [-7.32, 1.32, 31.18], [-0.16, 4.15, 29.74], [-2.29, 1.31, 29.94], [-5.35, 2.72, 29.84], [-5.35, 5.56, 29.84], [-7.32, 1.29, 28.43], [-3.64, 4.15, 28.3], [-4.31, 1.32, 27.19], [-6.71, 4.22, 26.04], [-1.48, 5.5, 27.36], [-1.45, 2.79, 27.44]], "largest_force_eV_per_A": 0.021}, "notes_on_the_results": {"warnings": ["The joined cell has rearranged, moving an atom of Zn in ZnSe by 2.1 Å, and another search could end elsewhere."]}, "run_times": ["structure search with the learned potential PET-MAD and D3 (70 atoms): 188 s on 16 vCPUs (AMD EPYC).", "r²SCAN+rVV10 potentials and edges of a bulk crystal in our DFT code (2 atoms): 5 s on 16 vCPUs (Intel Xeon).", "HSE06 band edges of a bulk crystal in our DFT code (2 atoms): 6 s on 16 vCPUs (AMD EPYC).", "r²SCAN+rVV10 relaxation of a slab in our DFT code, 7 runs (30 to 70 atoms): 30 to 326 s each on 16 vCPUs (AMD EPYC, Intel Xeon).", "r²SCAN+rVV10 single point of a slab in our DFT code, 7 runs (30 to 70 atoms): 33 to 295 s each on 16 vCPUs (AMD EPYC, Intel Xeon)."]}